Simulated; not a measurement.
{"material": "C2/c Cu₆Sn₅(001) on P-43m Cu₃VS₄(110)", "family": "metals on semiconductors and insulators", "design": {"substrate": "Cu3VS4", "film": "Cu6Sn5", "fit": 1}, "method": "One abrupt interface between two stoichiometric slabs in vacuum, at 0 K, with the film strained to the substrate. Indices are on the axes of each space group's standard setting. Each crystal was relaxed beforehand in r²SCAN+rVV10 in VASP. The learned potential PET-MAD ranked its faces and endings, and with D3 chose the arrangement, and but for magnetic metals and some other magnets set the film's thinning and inner displacements and each slab's far face, which DFT holds as they are. r²SCAN+rVV10 in our DFT code (PAW, 480 eV, dipole correction) relaxed up to 6 Å on each side of the interface, and the same atoms of each slab alone, for up to three pairs of endings. The values are those of the pair with the highest work of separation less the cost of its two cuts, which is the potential's less what the bare slabs gain in DFT. That pair's bare film is then compared, by its shape, with a table, made once beforehand, of the substrates that this library's calculations relaxed for the same cut of its face. Here the most like of them lies clearly above the lowest in a cell that tiles this one, of those with no more paired anions. So the film is also started from that lowest slab, strained to fit, and relaxed and run in the same way as the search's. It ends 0.21 J/m² lower, so the work of separation, the film's bare levels and the dipole are that film's. Band edges are those of the unstrained bulk crystals in HSE06, plus any spin–orbit shift, lined up by the atoms' potentials in each slab's middle, and followed to the interface along any field there. The spin–orbit shifts of Cu₃VS₄ are from r²SCAN in VASP.", "check_against_measurements": {"summary": "The barriers were compared with published measurements on 249 pairs, whatever face was measured and with a pair's two barriers related by its measured gap, and were 0.45 eV off for electrons and 0.53 for holes (root mean square), with the largest misses on wide gaps. Their differences between two substrates under one metal beat predicting none, though for electrons only narrowly without the gaps of over 5 eV, but those between two metals on one substrate didn't: they were 0.44 eV off against 0.38, though 70% of those measured at 0.2 eV or more had the right sign. The works were compared with those of 62 pairs, mostly from liquid drops on ceramics or glass and then raised by 28% (the median by which the solid metals' calculated surface energies exceed their liquids' measured surface tensions), and were 0.76 J/m² too high on average, most of all on nitrides, SiC and diamond, and their differences were worse than predicting none (1.04 against 0.54 J/m²). The dipole is unchecked. Where two metals' barriers were calculated to differ by 0.65 eV or more, the measured difference was typically a third of that, so a ranking of metals is the calculation's, and may not hold in real contacts. The 25 electron barriers that were calculated at 0.6 eV or less, with 1.5 eV or more for holes, were 0.5 eV too low on average. About a fifth of the library was added after this comparison: most of its magnets, ordered alloys and semimetals, every crystal of over 24 atoms, and those with Pr, Nd or a noble gas. Eleven electron barriers with those metals, seven of them Cr's, were then 0.77 eV off, or 0.43 without Cr on BN, which was 2.2 eV too low. Three more were stopped unfinished.", "properties": {"electron barrier": {"bar": "missed, with an error in a change of substrate of 0.63 eV, against a bar of 0.40 and 1.31 for predicting no change", "least_change_taken_as_resolved": "0.65 eV"}, "hole barrier": {"bar": "missed, with an error in a change of substrate of 0.80 eV, against a bar of 0.40 and 1.71 for predicting no change", "least_change_taken_as_resolved": "0.8 eV"}}, "failed": {"a barrier's change between two metals on one substrate": "an error of 0.44 eV, against a bar of 0.40 and 0.38 for predicting no change", "work of separation": "an error in a change of 1.04 J/m², against a bar of 0.45 and 0.54 for predicting no change"}}, "known_limit": "Against measurements of liquid metals on crystals with a gap, this method's works of separation did worse than predicting no change. They are those of ideal, clean faces, and can be many times the measured ones, above all on diamond, SiC and nitrides.", "warnings": ["Nothing tests how far the two crystals would react in time, or whether this interface could be grown. Other faces, endings or oxygen contents can give very different values."], "caution": "Some of these results are doubtful; see the notes after them.", "substrate": {"formula": "Cu3VS4", "space_group": "P-43m", "lattice_lengths_A": [5.342, 5.342, 5.342], "face": "(110)", "cells_in_the_ending": 1, "outer_planes_before_relaxing": "CuS, CuVS₂ at 1.9 Å (the cut goes through a plane of Cu₂S₂, and leaves it partly filled, with CuS)", "on_the_relaxed_bare_face": "each element's outermost atom lies at a depth of 0.0 Å for S, 0.3 Å for Cu and 1.8 Å for V", "hse06_gap_eV": 2.0, "r2scan_rvv10_gap_without_spin_orbit_coupling_eV": 1.19, "spin_orbit_coupling_included": true, "bare_ionisation_energy_eV": null, "bare_electron_affinity_eV": null}, "film": {"formula": "Cu6Sn5", "space_group": "C2/c", "lattice_lengths_A": [10.944, 7.237, 9.824], "face": "(001)", "cells_in_the_ending": 1, "outer_planes_before_relaxing": "Cu, CuSn at 0.9 Å, Sn at 1.3 Å, Cu at 2.1 Å", "on_the_relaxed_bare_face": "each element's outermost atom lies at a depth of 0.0 Å for Sn and 0.8 Å for Cu", "note": "The lattice lengths are the unstrained crystal's, and the bare levels the strained film's.", "bare_work_function_eV": 4.59}, "fit": "2 cells of Cu₆Sn₅(001) on 2 of Cu₃VS₄(110), with [010] along [1-10], in 80.7 Å² and 162 atoms; the film is strained by +4.4% and −2.4% in the plane and −0.9% along its normal", "values": {"electron_barrier_eV": 0.59, "hole_barrier_eV": 1.41, "work_of_separation_J_per_m2": null, "shortest_distance_across_A": 2.25, "interface_dipole_eV": null}, "standard_errors": {}, "definitions": {"electron_barrier_eV": "The substrate's conduction edge less the Fermi level.", "hole_barrier_eV": "The Fermi level less the substrate's valence edge.", "work_of_separation_J_per_m2": "The energy to part the interface into two relaxed slabs, with the film still strained.", "shortest_distance_across_A": "The shortest distance between an atom of the substrate and one of the film.", "interface_dipole_eV": "How far joining raises the film's levels against the substrate's, from where a common vacuum level puts them."}, "search": ["Cu₃VS₄ ends, before relaxing and in one cell of its face, in CuS, CuVS₂ at 1.9 Å (the cut goes through a plane of Cu₂S₂, and leaves it partly filled, with CuS)", "Cu₆Sn₅ ends, before relaxing and in one cell of its face, in Cu, CuSn at 0.9 Å, Sn at 1.3 Å, Cu at 2.1 Å"], "other_endings": ["with Cu₆Sn₅ ending in Cu, Sn at 0.3 Å, Cu at 0.9 Å, CuSn at 1.4 Å, the search's own cells rank 0.06 J/m² behind in the same DFT, and that pair was taken no further", "with Cu₆Sn₅ ending in CuSn, Sn at 0.6 Å, Cu at 1.3 Å, Sn at 1.7 Å, the search's own cells rank 0.12 J/m² behind in the same DFT, and that pair was taken no further"], "bonding": "shortest distance across 2.25 Å (Cu–S, the film's atom first); contacts within 1.17 times their covalent radii and 0.7 Å of both atoms' shortest: Cu–S 7.4 per nm² at 2.25–2.66 Å, Cu–Cu 5.0 per nm² at 2.44–2.83 Å, Sn–Cu 5.0 per nm² at 2.58–2.86 Å, Sn–S 1.2 per nm² at 2.85 Å", "structure": {"cell_A": [[0.0, 7.555, 0.0], [-10.684, 0.0, 0.0], [0.0, 0.0, 50.4]], "symbols": "Cu S Cu V S S S Cu Cu S Cu V S S S Cu Cu S Cu V S S S Cu Cu S Cu V S S S Cu Cu S Cu V S S S Cu Cu S Cu V S S S Cu Cu S Cu V S S S Cu Cu S Cu V S S S Cu Cu S Cu V S S S Cu Cu S Cu V S S S Cu Cu S Cu V S S S Cu Cu S Cu V S S S Cu Sn Cu Cu Sn Cu Sn Cu Sn Cu Sn Cu Sn Cu Cu Sn Cu Sn Cu Sn Cu Sn Cu Sn Cu Cu Sn Cu Sn Cu Sn Cu Sn Cu Sn Cu Cu Sn Cu Sn Cu Sn Cu Sn Cu Sn Cu Cu Sn Cu Sn Cu Sn Cu Sn Cu Sn Cu Cu Sn Cu Sn Cu Sn Cu Sn Cu", "substrate_atoms": 96, "positions_from_the_learned_potential_A": [[-2.44, 1.99, 7.17], [-1.39, 0.12, 6.8], [-5.34, 0.02, 8.61], [-2.67, 7.54, 8.61], [-3.98, 1.86, 8.7], [-3.92, 5.79, 8.58], [-1.4, 7.52, 10.41], [-2.71, 5.66, 10.5], [-2.65, 1.87, 10.54], [-1.4, 3.78, 10.62], [-5.34, 3.78, 12.42], [-2.67, 3.78, 12.42], [-3.95, 5.58, 12.42], [-3.95, 1.98, 12.42], [-1.4, 3.78, 14.22], [-2.67, 1.89, 14.31], [-2.67, 5.67, 14.31], [-1.4, 0.0, 14.39], [-5.34, 0.0, 16.2], [-2.67, 0.0, 16.2], [-3.95, 1.8, 16.2], [-3.95, 5.75, 16.2], [-1.4, 0.0, 18.0], [-2.67, 5.67, 18.08], [-2.67, 1.89, 18.08], [-1.4, 3.78, 18.17], [-5.34, 3.78, 19.97], [-2.67, 3.78, 19.97], [-3.95, 5.58, 19.97], [-3.95, 1.98, 19.97], [-1.4, 3.78, 21.78], [-2.67, 1.89, 21.86], [-2.67, 5.67, 21.86], [-1.4, 0.0, 21.95], [-5.34, 0.04, 23.75], [-2.67, 0.01, 23.74], [-3.93, 1.82, 23.78], [-3.98, 5.77, 23.7], [-1.39, 7.51, 25.54], [-2.67, 5.63, 25.53], [-2.6, 1.87, 25.65], [-1.38, 3.78, 25.64], [-5.3, 3.58, 27.48], [-2.63, 3.85, 27.44], [-4.08, 5.52, 27.32], [-3.72, 1.94, 27.67], [-1.3, 4.27, 29.18], [-3.22, 5.66, 29.38], [-7.78, 1.99, 7.17], [-6.73, 0.12, 6.8], [-0.0, 0.02, 8.61], [-8.02, 7.54, 8.61], [-9.32, 1.86, 8.7], [-9.26, 5.79, 8.58], [-6.74, 7.52, 10.41], [-8.06, 5.66, 10.5], [-7.99, 1.87, 10.54], [-6.74, 3.78, 10.62], [0.0, 3.78, 12.42], [-8.01, 3.78, 12.42], [-9.29, 5.58, 12.42], [-9.29, 1.98, 12.42], [-6.74, 3.78, 14.22], [-8.01, 1.89, 14.31], [-8.01, 5.67, 14.31], [-6.74, 0.0, 14.39], [0.0, 0.0, 16.2], [-8.01, 0.0, 16.2], [-9.29, 1.8, 16.2], [-9.29, 5.75, 16.2], [-6.74, 0.0, 18.0], [-8.01, 5.67, 18.08], [-8.01, 1.89, 18.08], [-6.74, 3.78, 18.17], [0.0, 3.78, 19.97], [-8.01, 3.78, 19.97], [-9.29, 5.58, 19.97], [-9.29, 1.98, 19.97], [-6.74, 3.78, 21.78], [-8.01, 1.89, 21.86], [-8.01, 5.67, 21.86], [-6.74, 0.0, 21.95], [-10.67, 7.51, 23.74], [-8.01, 7.54, 23.76], [-9.3, 1.77, 23.75], [-9.26, 5.72, 23.77], [-6.73, 7.55, 25.57], [-7.91, 5.61, 25.62], [-8.11, 1.82, 25.7], [-6.77, 3.66, 25.75], [-10.62, 3.85, 27.35], [-8.01, 3.69, 27.57], [-9.16, 5.64, 27.6], [-9.34, 1.99, 27.61], [-6.7, 3.61, 29.36], [-7.64, 5.69, 29.34], [-6.01, 4.62, 43.6], [-9.97, 6.28, 42.98], [-3.54, 4.85, 42.66], [-8.88, 3.78, 42.76], [-7.67, 6.28, 42.27], [-6.41, 1.05, 41.85], [-5.38, 6.08, 41.34], [-9.68, 7.36, 40.55], [-3.12, 6.04, 40.34], [-7.3, 4.7, 40.14], [-0.87, 5.97, 39.34], [-5.23, 7.28, 39.01], [-9.23, 5.81, 38.42], [-8.08, 3.44, 37.97], [-8.09, 0.73, 37.97], [-6.94, 5.81, 37.53], [-5.63, 3.43, 36.94], [-4.62, 5.97, 36.62], [-8.92, 4.76, 35.85], [-2.39, 6.01, 35.57], [-6.52, 7.28, 35.32], [-0.13, 6.03, 34.52], [-4.5, 4.84, 34.15], [-8.48, 6.23, 33.66], [-7.35, 1.07, 33.26], [-7.35, 3.78, 33.18], [-6.23, 6.24, 32.66], [-10.16, 4.73, 32.14], [-3.89, 6.06, 31.78], [-8.36, 7.33, 31.17], [-1.52, 6.14, 31.07], [-5.46, 7.03, 29.82], [-10.18, 5.93, 29.73], [-0.67, 0.85, 43.6], [-4.63, 2.5, 42.98], [-8.88, 1.07, 42.66], [-3.54, 7.55, 42.76], [-2.33, 2.51, 42.27], [-1.07, 4.83, 41.85], [-0.04, 2.3, 41.34], [-4.33, 3.58, 40.55], [-8.46, 2.27, 40.34], [-1.96, 0.92, 40.14], [-6.21, 2.19, 39.34], [-10.57, 3.5, 39.01], [-3.89, 2.04, 38.42], [-2.74, 7.22, 37.97], [-2.75, 4.51, 37.97], [-1.6, 2.04, 37.53], [-0.29, 7.21, 36.94], [-9.97, 2.19, 36.62], [-3.57, 0.98, 35.85], [-7.73, 2.23, 35.57], [-1.14, 3.54, 35.33], [-5.48, 2.31, 34.55], [-9.86, 1.02, 34.23], [-3.11, 2.49, 33.77], [-2.0, 4.81, 33.21], [-2.0, 0.01, 33.21], [-0.91, 2.44, 32.64], [-4.82, 1.02, 32.3], [-9.24, 2.22, 31.9], [-3.05, 3.5, 31.19], [-6.92, 2.11, 31.01], [-0.46, 0.94, 30.42], [-4.71, 2.03, 29.78]], "relaxed_positions_A": [[-2.44, 1.99, 7.17], [-1.39, 0.12, 6.8], [-5.34, 0.02, 8.61], [-2.67, 7.54, 8.61], [-3.98, 1.86, 8.7], [-3.92, 5.79, 8.58], [-1.4, 7.52, 10.41], [-2.71, 5.66, 10.5], [-2.65, 1.87, 10.54], [-1.4, 3.78, 10.62], [-5.34, 3.78, 12.42], [-2.67, 3.78, 12.42], [-3.95, 5.58, 12.42], [-3.95, 1.98, 12.42], [-1.4, 3.78, 14.22], [-2.67, 1.89, 14.31], [-2.67, 5.67, 14.31], [-1.4, 0.0, 14.39], [-5.34, 0.0, 16.2], [-2.67, 0.0, 16.2], [-3.95, 1.8, 16.2], [-3.95, 5.75, 16.2], [-1.4, 0.0, 18.0], [-2.67, 5.67, 18.08], [-2.67, 1.89, 18.08], [-1.4, 3.78, 18.17], [-5.34, 3.78, 19.97], [-2.67, 3.78, 19.97], [-3.95, 5.58, 19.97], [-3.95, 1.98, 19.97], [-1.4, 3.78, 21.78], [-2.67, 1.89, 21.86], [-2.67, 5.67, 21.86], [-1.4, 0.0, 21.95], [-5.35, 0.04, 23.75], [-2.68, 0.01, 23.74], [-3.93, 1.82, 23.77], [-3.98, 5.77, 23.7], [-1.39, 7.52, 25.54], [-2.67, 5.64, 25.52], [-2.62, 1.86, 25.65], [-1.38, 3.78, 25.61], [-5.3, 3.58, 27.53], [-2.62, 3.86, 27.43], [-4.07, 5.52, 27.31], [-3.72, 1.96, 27.69], [-1.32, 4.29, 29.15], [-3.26, 5.64, 29.38], [-7.78, 1.99, 7.17], [-6.73, 0.12, 6.8], [0.0, 0.02, 8.61], [-8.02, 7.54, 8.61], [-9.32, 1.86, 8.7], [-9.26, 5.79, 8.58], [-6.74, 7.52, 10.41], [-8.06, 5.66, 10.5], [-7.99, 1.87, 10.54], [-6.74, 3.78, 10.62], [0.0, 3.78, 12.42], [-8.01, 3.78, 12.42], [-9.29, 5.58, 12.42], [-9.29, 1.98, 12.42], [-6.74, 3.78, 14.22], [-8.01, 1.89, 14.31], [-8.01, 5.67, 14.31], [-6.74, 0.0, 14.39], [0.0, 0.0, 16.2], [-8.01, 0.0, 16.2], [-9.29, 1.8, 16.2], [-9.29, 5.75, 16.2], [-6.74, 0.0, 18.0], [-8.01, 5.67, 18.08], [-8.01, 1.89, 18.08], [-6.74, 3.78, 18.17], [0.0, 3.78, 19.97], [-8.01, 3.78, 19.97], [-9.29, 5.58, 19.97], [-9.29, 1.98, 19.97], [-6.74, 3.78, 21.78], [-8.01, 1.89, 21.86], [-8.01, 5.67, 21.86], [-6.74, 0.0, 21.95], [-10.68, 7.51, 23.74], [-8.01, 7.54, 23.76], [-9.3, 1.77, 23.75], [-9.26, 5.72, 23.77], [-6.73, 7.55, 25.56], [-7.91, 5.61, 25.61], [-8.09, 1.84, 25.67], [-6.73, 3.67, 25.74], [-10.62, 3.85, 27.34], [-7.99, 3.7, 27.56], [-9.14, 5.63, 27.59], [-9.33, 2.0, 27.57], [-6.72, 3.6, 29.37], [-7.69, 5.66, 29.37], [-6.01, 4.63, 43.64], [-9.96, 6.29, 43.02], [-3.54, 4.86, 42.71], [-8.88, 3.79, 42.81], [-7.67, 6.29, 42.31], [-6.41, 1.06, 41.9], [-5.37, 6.09, 41.39], [-9.67, 7.37, 40.59], [-3.12, 6.05, 40.38], [-7.29, 4.71, 40.19], [-0.87, 5.98, 39.38], [-5.22, 7.29, 39.06], [-9.23, 5.82, 38.47], [-8.08, 3.45, 38.02], [-8.09, 0.74, 38.02], [-6.94, 5.83, 37.58], [-5.63, 3.45, 36.98], [-4.62, 5.98, 36.67], [-8.91, 4.77, 35.89], [-2.38, 6.02, 35.61], [-6.54, 7.26, 35.34], [-0.14, 6.06, 34.57], [-4.48, 4.83, 34.19], [-8.49, 6.23, 33.68], [-7.34, 1.05, 33.29], [-7.34, 3.77, 33.22], [-6.22, 6.26, 32.7], [-10.17, 4.74, 32.15], [-3.9, 6.04, 31.79], [-8.4, 7.35, 31.18], [-1.56, 6.11, 31.07], [-5.49, 7.02, 29.87], [-10.21, 5.98, 29.74], [-0.67, 0.86, 43.64], [-4.62, 2.52, 43.02], [-8.88, 1.08, 42.71], [-3.54, 7.56, 42.81], [-2.32, 2.52, 42.31], [-1.07, 4.84, 41.9], [-0.03, 2.31, 41.39], [-4.33, 3.59, 40.59], [-8.46, 2.28, 40.38], [-1.95, 0.94, 40.19], [-6.21, 2.2, 39.38], [-10.57, 3.51, 39.06], [-3.88, 2.05, 38.47], [-2.74, 7.23, 38.02], [-2.74, 4.52, 38.02], [-1.59, 2.05, 37.58], [-0.29, 7.22, 36.98], [-9.96, 2.2, 36.67], [-3.57, 0.99, 35.89], [-7.72, 2.24, 35.61], [-1.12, 3.53, 35.34], [-5.48, 2.31, 34.6], [-9.84, 1.03, 34.27], [-3.1, 2.48, 33.82], [-1.98, 4.81, 33.24], [-1.98, 0.01, 33.21], [-0.91, 2.45, 32.68], [-4.82, 1.01, 32.34], [-9.26, 2.23, 31.89], [-3.06, 3.48, 31.25], [-6.93, 2.1, 31.04], [-0.54, 0.94, 30.43], [-4.71, 2.01, 29.81]], "largest_force_eV_per_A": 0.015}, "notes_on_the_results": {"warnings": ["Cu₃VS₄'s bare levels, and so the dipole, are those of its partly filled plane, and may be far from a real surface's. So may the line-up, where the crystals hardly bond.", "The joined cell has rearranged, moving an atom of Sn in Cu₆Sn₅ by 2.4 Å, and another search could end elsewhere.", "Alone, the slab of Cu₆Sn₅ has rearranged, moving an atom of Cu by 2.7 Å. Its bare levels are that slab's, and the work is measured against it.", "The joined cell is the search's own, and wasn't started again from the lower bare film, so it may not be the lowest. A lower one would have a higher work, and could have another line-up and dipole.", "The comparison with measurements had each search's own bare slabs and joined cell, so it doesn't test a work that is found this way."], "why_null": "Values of bare_ionisation_energy_eV, bare_electron_affinity_eV, work_of_separation_J_per_m2 and interface_dipole_eV that aren't known to be sound are left out."}, "run_times": ["structure search with the learned potential PET-MAD and D3 (162 atoms): 329 s on 16 vCPUs (Intel Xeon).", "r²SCAN+rVV10 potentials and edges of a bulk crystal in our DFT code (8 atoms): 8 s on 16 vCPUs (AMD EPYC).", "HSE06 band edges of a bulk crystal in our DFT code (8 atoms): 13 s on 16 vCPUs (AMD EPYC).", "r²SCAN+rVV10 relaxation of a slab in our DFT code, 7 runs (66 to 162 atoms): 106 to 1,035 s each on 16 vCPUs (Intel Xeon).", "r²SCAN+rVV10 single point of a slab in our DFT code, 3 runs (162 atoms): 233 to 308 s each on 60 vCPUs (AMD EPYC, Intel Xeon).", "r²SCAN+rVV10 single point of a slab in our DFT code, 4 runs (66 to 96 atoms): 90 to 187 s each on 16 vCPUs (Intel Xeon).", "r²SCAN+rVV10 relaxation of the film that starts from the table's slab in our DFT code (66 atoms): 303 s on 16 vCPUs (Intel Xeon).", "r²SCAN+rVV10 single point of the film that starts from the table's slab in our DFT code (66 atoms): 257 s on 16 vCPUs (Intel Xeon).", "HSE06 band edges of Cu₃VS₄, at listed points and over the zone, in our DFT code (8 atoms): 15 s on 16 vCPUs (Intel Xeon)."]}